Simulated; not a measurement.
{"property": "local vibrational modes of a defect", "host": "wurtzite AlN", "formula": "AlN", "defect": "Hf on a site of Al paired with an interstitial N", "symbol": "Hf_Al–N_i", "charge": "-2", "space_group_of_the_host": "P6_3mc", "series": ["Local modes of an interstitial N paired with another defect, in wurtzite AlN", "Local modes of Hf_Al–N_i in wurtzite AlN, by charge", "Local modes of Hf_Al–N_i(-2) across hosts"], "method": "Every value is calculated by DFT, and not measured, in the plane-wave PAW program VASP 6.6.1, and is in the meta-GGA r²SCAN unless it's under another method's name. The cell has 160 sites, on the lattice of r²SCAN in our DFT code, with one mean-value k-point, a cutoff of 500 eV and the PAW files Al, Hf_sv_GW and N_GW_new. Its charge has a uniform background, and its forces no correction for that. Each run began with a rough one in PBEsol, from neutral atoms, whose mismatch in charge can set off a BRMIX warning there. The form and spin that it starts from were the lowest at this charge in HSE06, in a search of many sites, shapes and spins in our DFT code, on an earlier build, in which this charge is stable for some Fermi levels. That leaves out states whose carrier spreads into the host's bands. Such a search misses a lower form in about 4% of cases. r²SCAN relaxed that start, and moved the light atom (N#1) by ±0.02 Å along three axes. The other force constants began as the perfect supercell's in r²SCAN, with guessed springs for new bonds. Those that a local mode needs were then calculated, by further moves along it, until at least 95% of it lay along calculated moves. That analysis is by our own code. To compare methods, r²SCAN, the screened hybrid HSE06 and the GGAs PBEsol and RPBE were each set to relax the defect in a cell of 72 sites with one k-point, and to move it there along the highest of those modes, up to three (only the highest of a degenerate set), allowing for a small change in their shape. All keep that one lattice. Each method's own would change its values. There is no dispersion term, spin–orbit coupling, temperature or zero-point expansion of the lattice.", "lab_check": "For modes of heavier atoms, r²SCAN passed a check against 45 measured lines in semiconductors, with none in an oxide. It found no mode for one. Its harmonic values of the rest were 2.0% off on average and 9% at worst, and its changes between defects in one host were 8% off, with the right sign in 269 of the 270 that were over 3%. HSE06 was about 2% off, and PBEsol and RPBE 3 to 4% too low. Over both H and heavier atoms, 45 isotope shifts were 4.6% off. Most of the measured lines were read in abstracts, reviews and tables, and no mode in a gap of the host's bands was among them.", "known_error": "Most defects' modes in such crystals differ by under 3% between this cell and a smaller one. But among those for which the smaller was given up, as here, they differed by up to 15%, and no cell larger than this one was tried. Harder PAW files at 950 eV changed 115 defects' modes by 0.5% on average and 7% at most. Moving every atom changed three defects' by at most 0.2%. A mode near a band's edge can count as local in one cell and not in another, and one can be missed if it's weakly localised, above all in a gap, or if it lies mostly on a displaced neighbour. Under 1,000 cm⁻¹ HSE06's values, which come from its forces, are now and then rough. ", "definitions": "A local mode here lies outside the perfect crystal's phonon bands (over 1% above their top, or in a gap and 2.5% clear of them), and has at least 30% of its kinetic energy on the light atoms and their neighbours. The defect's other atoms may have modes of their own, which are given apart, and only where they were calculated and lie over 2% above the bands. The point group is that of the atoms within about 3 Å of the defect, to 0.05 Å. Modes that it makes degenerate are given as one, at their mean, since the cell's shape and its k-points can split them, and can lower the point group too. Wavenumbers are harmonic unless they're called anharmonic, and are for each element's commonest isotope. Whether a mode shows in infrared absorption or Raman scattering isn't calculated. A light atom's force constants and own wavenumbers are with every other atom held, along its three principal axes, and aren't lines of a spectrum. Its quartiles are those of the wavenumbers among which its kinetic energy along that axis is shared once all atoms move. Inside the host's bands these are rough, since they rest mostly on the perfect crystal's force constants, and are no sharp lines. A small v is a vacancy.", "notes": ["A smaller cell, of 72 sites, was tried first and given up. A light atom's bond came out 1.2% off the search's."], "structure_in_r²SCAN": {"shape": "One Hf lies on a 4-fold site of Al, with 5 N at 2.07 to 2.12 Å. One N lies between the sites, with 5 Al at 1.94 to 2.05 Å, 1 Hf at 2.12 Å and 3 N at 2.28 to 2.31 Å. Those two atoms are 2.12 Å apart.", "point_group": "Cs", "atoms_Å": {"N#1": "0.000 0.000 0.000", "Al#2": "-1.425 0.833 -1.021", "Al#3": "-0.026 -1.670 -1.058", "Al#4": "1.439 0.877 -1.063", "Al#5": "-1.432 -0.807 1.193", "Al#6": "-0.014 1.667 1.194", "Hf#7": "1.522 -0.867 1.188", "N#8": "-1.813 1.066 0.883", "N#9": "1.822 1.157 0.821", "N#10": "-0.058 -2.156 0.828", "Al#11": "3.300 1.906 1.391", "Al#12": "0.025 -3.816 1.395", "Al#13": "-3.252 1.897 1.397"}, "largest_force_left_eV/Å": 0.006}, "electrons_in_r²SCAN": {"net_spin_μB": 0, "least_gap_within_one_spin_at_the_k_point_eV": 3.51, "energies_of_other_net_spins_above_it_unrelaxed_with_72_sites_and_one_k_point_eV": {"2 μB": 3.5}}, "top_of_the_host's_phonon_bands_in_r²SCAN": "898 cm⁻¹, from the force constants of a perfect cell of 160 sites. Those lack the long-range field of the longest longitudinal optical waves, which may lie higher, or in a gap. Without that field a gap among the optical bands can also close, and a mode in it then isn't listed.", "local_modes": [{"r²SCAN_wavenumber_cm⁻¹": 1085, "degeneracy": 1, "lies": "21% above the host's phonon bands", "shares_of_its_kinetic_energy": {"N#8": 0.75, "Al#13": 0.12, "N#1": 0.1}, "moves_for_a_longest_of_1": {"N#1": "0.32 -0.19 -0.06", "N#8": "-0.83 0.47 0.31", "Al#13": "0.24 -0.14 -0.08"}, "changes_of_bonds_with_those_moves": {"N#1–Al#2": 0.29, "N#1–Al#3": -0.21, "N#1–Al#4": -0.2, "N#1–Al#5": 0.17, "N#1–Al#6": 0.19, "N#1–Hf#7": -0.28, "N#1–N#8": 1.36, "N#1–N#9": -0.15, "N#1–N#10": -0.18}, "isotopes_in_r²SCAN": [{"change": "¹⁵N in place of ¹⁴N at N#1", "wavenumber_cm⁻¹": 1081, "shift_cm⁻¹": -3.5}, {"change": "¹⁵N in place of ¹⁴N at N#8", "wavenumber_cm⁻¹": 1058, "shift_cm⁻¹": -27.0}], "by_method_with_72_sites_and_one_k_point_cm⁻¹": {"r²SCAN": 1074, "HSE06": 1073, "PBEsol": 1044, "RPBE": 1051, "r²SCAN with harder PAW files at 950 eV": 1074}, "methods'_range_as_%_of_their_mean": 2.9}, {"r²SCAN_wavenumber_cm⁻¹": 1041, "degeneracy": 1, "lies": "16% above the host's phonon bands", "motion": "It's mostly a motion of other atoms, with under a tenth of its kinetic energy on N#1.", "shares_of_its_kinetic_energy": {"N#9": 0.73, "Al#11": 0.12, "N#1": 0.09, "N#10": 0.03}, "moves_for_a_longest_of_1": {"N#1": "-0.26 -0.21 -0.08", "N#9": "0.82 0.48 0.31", "N#10": "-0.02 0.18 -0.08", "Al#11": "-0.24 -0.13 -0.09"}, "changes_of_bonds_with_those_moves": {"N#1–Al#2": -0.16, "N#1–Al#3": -0.25, "N#1–Al#4": 0.24, "N#1–Al#5": -0.24, "N#1–Al#6": 0.21, "N#1–Hf#7": 0.14, "N#1–N#9": 1.34, "N#1–N#10": -0.38}, "isotopes_in_r²SCAN": [{"change": "¹⁵N in place of ¹⁴N at N#1", "wavenumber_cm⁻¹": 1038, "shift_cm⁻¹": -2.7}, {"change": "¹⁵N in place of ¹⁴N at N#9", "wavenumber_cm⁻¹": 1014, "shift_cm⁻¹": -26.8}], "by_method_with_72_sites_and_one_k_point_cm⁻¹": {"r²SCAN": 1030, "HSE06": 1028, "PBEsol": 998, "RPBE": 1005, "r²SCAN with harder PAW files at 950 eV": 1029}, "methods'_range_as_%_of_their_mean": 3.2}, {"r²SCAN_wavenumber_cm⁻¹": 1035, "degeneracy": 1, "lies": "15% above the host's phonon bands", "motion": "It's mostly a motion of other atoms, with under a tenth of its kinetic energy on N#1.", "shares_of_its_kinetic_energy": {"N#10": 0.73, "Al#12": 0.12, "N#1": 0.07, "N#9": 0.03}, "moves_for_a_longest_of_1": {"N#1": "-0.06 0.27 -0.12", "N#8": "-0.06 0.04 0.01", "N#9": "0.16 0.13 0.05", "N#10": "-0.04 -0.95 0.30", "Al#11": "-0.06 -0.04 -0.02", "Al#12": "-0.01 0.27 -0.09"}, "changes_of_bonds_with_those_moves": {"N#1–Al#2": -0.26, "N#1–Al#3": 0.15, "N#1–Al#4": -0.17, "N#1–Al#5": 0.13, "N#1–Al#6": -0.17, "N#1–Hf#7": 0.22, "N#1–N#9": 0.16, "N#1–N#10": 1.29}, "isotopes_in_r²SCAN": [{"change": "¹⁵N in place of ¹⁴N at N#1", "wavenumber_cm⁻¹": 1033, "shift_cm⁻¹": -2.4}, {"change": "¹⁵N in place of ¹⁴N at N#10", "wavenumber_cm⁻¹": 1009, "shift_cm⁻¹": -26.1}], "by_method_with_72_sites_and_one_k_point_cm⁻¹": {"r²SCAN": 1026, "HSE06": 1025, "PBEsol": 995, "RPBE": 1002, "r²SCAN with harder PAW files at 950 eV": 1026}, "methods'_range_as_%_of_their_mean": 3.1}], "light_atoms_in_r²SCAN": [{"atom": "N#1", "neighbours_Å": {"Al#2": 1.941, "Al#3": 1.977, "Al#4": 1.993, "Al#5": 2.031, "Al#6": 2.05, "Hf#7": 2.117, "N#8": 2.281, "N#9": 2.309, "N#10": 2.31}, "principal_axes": [{"axis": "-0.82 0.48 -0.32", "force_constant_eV/Å²": 32.2, "own_wavenumber_cm⁻¹": 791, "quartiles_cm⁻¹": [700, 780, 880]}, {"axis": "0.51 0.86 0.01", "force_constant_eV/Å²": 23.1, "own_wavenumber_cm⁻¹": 670, "quartiles_cm⁻¹": [540, 640, 690]}, {"axis": "-0.28 0.15 0.95", "force_constant_eV/Å²": 17.8, "own_wavenumber_cm⁻¹": 588, "quartiles_cm⁻¹": [480, 550, 580]}]}], "bonds_by_method_with_72_sites_and_one_k_point_Å": {"mean from N#1 to Al#2, Al#3 and Al#4": {"r²SCAN": 1.972, "HSE06": 1.975, "PBEsol": 1.98, "RPBE": 1.981, "r²SCAN with harder PAW files at 950 eV": 1.972}}, "host_crystal": {"primitive_cell_Å": ["3.1071 0.0000 0.0000", "-1.5536 2.6908 0.0000", "0.0000 0.0000 4.9789"], "supercell_matrices": {"160 sites": [[-4, 0, 0], [1, -2, 2], [2, 5, 0]], "72 sites": [[-3, -1, -1], [3, 1, -1], [0, -3, 1]]}}, "run_times": ["r²SCAN relaxation, force constants and local modes, in VASP, in the small cell (73 atoms): 3,875 s on 16 vCPUs (AMD EPYC).", "r²SCAN relaxation, force constants and local modes, in VASP, in the main cell (161 atoms): 14,216 s on 16 vCPUs (AMD EPYC).", "r²SCAN relaxation and displacements, in VASP, in the small cell (73 atoms): 1,122 s on 16 vCPUs (AMD EPYC).", "HSE06 relaxation and displacements, in VASP, in the small cell (73 atoms): 1,689 s on 16 vCPUs (AMD EPYC).", "PBEsol relaxation and displacements, in VASP, in the small cell (73 atoms): 242 s on 16 vCPUs (Intel Xeon).", "RPBE relaxation and displacements, in VASP, in the small cell (73 atoms): 181 s on 16 vCPUs (Intel Xeon).", "r²SCAN relaxation and displacements, in VASP, in the small cell, with harder PAW files at 950 eV (73 atoms): 1,180 s on 16 vCPUs (Intel Xeon).", "r²SCAN single point at another spin, in VASP, in the small cell (73 atoms): 117 s on 16 vCPUs (AMD EPYC)."]}